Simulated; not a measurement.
{"formula": "Ba3S4Br2", "space_group": "C2/c", "property": "band gap", "method": {"name": "HSE06, without phonons or spin–orbit coupling, but for the values that name the coupling", "program": "dft", "known_error": "In our tests on 150 semiconductors to which it gave 1 to 4 eV, HSE06 missed the measured gap by 0.3 eV on average, and was up to about 1 eV too narrow in ionic ones."}, "notes": ["Coordinates of k are in the reciprocal axes of the conventional cell."], "structure": {"cell": {"a": 14.488, "b": 9.805, "c": 8.056, "beta": 103.44}, "sites": [["Ba", "4e", 0, 0.1605, 0.25], ["Ba", "8f", 0.1722, 0.3998, 0.7542], ["S", "8f", 0.0341, 0.405, 0.0035], ["S", "8f", 0.1997, 0.293, 0.3982], ["Br", "8f", 0.1312, 0.0974, 0.9358]], "relaxed_in": "r²SCAN+rVV10", "starting_structure": "a guess, made by putting other elements into another crystal's structure, and relaxing or resizing it with learned potentials"}, "values": {"band_gap_eV": 3.29, "gap_type": "indirect", "valence_top_at": "Γ", "conduction_bottom_at": "zone-boundary point k = (0.5, 0.5, −0.5)", "least_direct_gap_eV": 3.45, "least_direct_gap_at": "zone-boundary point k = (0.5, 0.5, −0.5)", "band_gap_with_spin_orbit_eV": 3.29}, "ground_state": {"method": "r²SCAN+rVV10", "program": "dft", "energy_above_hull_meV_per_atom": 7, "band_gap_eV": 2.52, "magnetic_order": "none"}, "notes_on_the_results": {"notes": ["Spin–orbit coupling doesn't change the gap in r²SCAN on this structure, and so is taken not to change HSE06's."]}, "run_times": {"this_property": ["HSE06 single point with band energies (18 atoms, 3×3×3 k-mesh, bands at 6 k-points): 45 s on 32 vCPUs (Intel Xeon).", "r²SCAN single point (18 atoms, 24 k-points): 9 s on 4 vCPUs (Intel Xeon).", "r²SCAN single point (18 atoms, 72 k-points): 17 s on 16 vCPUs (Intel Xeon).", "r²SCAN single point with band energies, 2 runs (18 atoms, 24 k-points): 11 s (bands at 68 k-points) and 19 s (bands at 49 k-points) on 16 vCPUs.", "r²SCAN+SOC single point with band energies (18 atoms, 24 k-points, with a search for the band edges over many further k-points): 44 s on 16 vCPUs (Intel Xeon).", "Together these used 49 vCPU-minutes.", "Of these, the runs added for a study of the band edges with spin–orbit coupling (methods run: r²SCAN, r²SCAN+SOC) used 25 vCPU-minutes.", "A calculation may also rest on runs that weren't added for it."]}}